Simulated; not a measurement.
{"formula": "RbCuF4", "space_group": "P2_1/c", "property": "effective masses", "method": {"name": "r²SCAN without spin–orbit coupling or phonons, as the bare bands' conductivity masses, averaged over each edge's carriers at 300 K", "program": "The DFT code and BoltzTraP2 26.3.1"}, "notes": ["A carrier's mass is the harmonic mean over directions.", "The distance to the next band is the least at one k-point, among the states within 0.1 eV of the edge.", "Coordinates of k are in the reciprocal axes of the conventional cell.", "The remaining notes are on the crystal's structure and ground state.", "In our tests on oxides and fluorides of Cu or Ag that is beyond divalent, the gap in r²SCAN was typically 45 to 65% narrower than HSE06's, which may itself be too wide."], "caution": "Some of these results are doubtful; see the notes after them.", "structure": {"cell": {"a": 5.973, "b": 5.423, "c": 5.621, "beta": 90.63}, "sites": [["Rb", "2a", 0, 0, 0], ["Cu", "2d", 0.5, 0, 0.5], ["F", "4e", 0.2042, 0.0186, 0.4985], ["F", "4e", 0.4825, 0.7221, 0.3341]], "relaxed_in": "r²SCAN", "starting_structure": "a guess, made by putting other elements into another crystal's structure, and relaxing or resizing it with learned potentials"}, "values": {"electron_mass_mₑ": 1.8, "electron_masses_by_direction_mₑ": {"along a": 0.95, "along b": 3.0, "along c": 3.1}, "electron_density_of_states_mass_mₑ": 7.1, "effective_density_of_conduction_states_at_300_K_per_cm3": 4.7e+20, "conduction_bottom_at": "zone-boundary point k = (0, 0, 0.5)", "distance_to_the_next_conduction_band_eV": 0.0, "hole_mass_mₑ": 3.6, "hole_masses_by_direction_mₑ": {"at 10° from a": 3.3, "along b": 3.8, "at 10° from the normal to the ab plane": 3.8}, "hole_density_of_states_mass_mₑ": 7.2, "effective_density_of_valence_states_at_300_K_per_cm3": 4.8e+20, "valence_top_at": "near k = (0.5, 0.25, −0.03)", "distance_to_the_next_valence_band_eV": 0.36}, "ground_state": {"method": "r²SCAN", "program": "dft", "energy_above_hull_meV_per_atom": 41, "magnetic_order": "none"}, "notes_on_the_results": {"notes": ["Two bands meet at the conduction bottom, to within 5 meV.", "HSE06 puts the valence top near k = (0.5, 0.17, 0), so the holes' masses may differ from these.", "The gap of these bands, 1.01 eV, is well under HSE06's with spin–orbit coupling, 3.07, but HSE06 can overstate the gaps of such compounds, so either may be the nearer.", "The remaining notes are on the crystal's structure and ground state.", "The crystal's relaxation moved far from the starting structure.", "The crystal lies 41 meV per atom above another structure of this formula, one from our own calculations in space group P-62m."], "on_the_method": {"known_error": "We have no test on bands as narrow as its holes', whose masses depend strongly on the functional, and whose real carriers often hop as small polarons."}}, "run_times": {"this_property": ["r²SCAN single point with band energies, 2 runs (12 atoms, 48 k-points): 8 s (bands at 2 k-points) and 19 s (bands at 91 k-points) on 4 vCPUs (AMD EPYC).", "r²SCAN single point with band energies, 4 runs (12 atoms, 48 k-points): from 8 s (bands at 258 k-points) to 26 s (bands at 295 k-points) on 16 vCPUs, summing to 53 s.", "BoltzTraP2, band interpolation and Boltzmann transport (12 atoms, 4 bands, 604 irreducible k-points): 8 s on 4 vCPUs (AMD EPYC).", "Together these used 16 vCPU-minutes."]}}